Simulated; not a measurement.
{"series": "Thermal ALD on Mo(110) with Si2H6", "what_changes": "the metal's precursor", "about": "These values are gathered from the members' own records, and the series may have further members that aren't given here. A pair of members is compared in the methods that have both. The methods disagree on it if two put it in opposite orders, each by more than any stated margin, and it's otherwise too close to tell if one is within that margin. Signs are counted likewise. A percentage is null where the mean size is within the margin. Agreement between methods doesn't show that they're right.", "quantities": [{"quantity": "the lowest temperature at which the film grows, limited or not, in K", "methods_and_checks": ["Our own mean-field simulations of thermal ALD on one face of the film, every 25 °C from 50 to 650 °C, with rate constants from plane-wave DFT: rev-vdW-DF2's structures and vibrations, and each functional's single points. Doses are 10 Pa of the precursor for 2 s and 100 Pa of each co-reactant for 10 s. optB88-vdW is close kin to rev-vdW-DF2, and RPBE has no dispersion, which can give a molecule a false barrier to landing. The model has only the film's own surface and buries free carbon only where a quantity says so, so it can miss the decomposition that ends a real window. It assumes that by-products never return, so that an uphill cycle can run, that a dose of Si or B limits itself, and that just one layer of a compound film can react in a cycle, and mixes freely. It also assumes that H and a co-reactant's own species don't crowd the precursor's, though in DFT's layers they do. Many windows rest on that, so a note gives rev-vdW-DF2's value with shared crowding where it differs. Each cycle has its own list of steps, whose choice can change a carbon-bearing precursor's growth hundreds of times, and decide whether there is any. A full layer can jam, since a step's products need their whole size in it, which can give a false lack of growth. Growth can be very sensitive to those sizes: making one residue 7% smaller cut one cycle's a hundredfold, and giving fragments that differ only in H their own sizes, in place of one, moved some onsets by over 200 K, in several functionals alike. Growth counts as the film's where it's near its composition, the precursor doesn't go on depositing with its residues, and no one foreign solid stays favoured, with over one atom a nm² of its foreign elements on the face, through all the doses (in unlimited growth, the precursor's) of the last cycle, or of most of the last ones where they swing. One usually is after some dose, so a real film may be impure. Growth doesn't count as self-limited where a longer dose of the precursor, or of a co-reactant with Al or Zn, was found to raise the deposit steeply, to several layers. All four functionals put every checked deposition from a halide, a carbonyl or RuO4 too far uphill, by about half of its enthalpy's mean size, so a lack of growth, or etching, may be false even where they agree. This model missed our pass mark against published processes (70% of each outcome right, and temperatures within 50 K, better than guessing their median and 75% in order). So did an earlier version, whose cases guided its changes. It ran at its own doses, on flat faces, and is fitted to no case, but wasn't built blind to any. Growth counted, self-limited or not, at any temperature that the paper tried, unless one foreign solid stayed favoured. The figures are rev-vdW-DF2's. Its new cases are too few for a pass. Of 6 processes that grew the metal, it grew it in 3, but all of those are just old cases with one more dose. In 6 that grew an oxide or a nitride, it grew no metal, but nothing else either. For 7 precursors, its temperatures of decomposition were a mean 219 K from the published ones (42% of the absolute temperature; +162 K with its sign), or 120 K (23%; +40 K) if their carbon can become graphite, against 85 K for guessing their median. Many of the published ones are only upper bounds, and one is disputed. On the old cases, which are no test of the changes, it grew the metal in 19 of the 24 that did (RPBE in 4, and rev-vdW-DF2 in 2 if every adsorbate crowds every other), and wrongly in 3 of the 11 that didn't. It was off by 78 K (16%; +58 K) in 18 lowest reported temperatures of growth, against 47 K for guessing, and by 267 K (50%; +255 K) in 8 of decomposition, or 126 K (24%; +37 K) with graphite, against 86 K. Temperatures outside 50 to 650 °C count as those ends, and without graphite 9 of the 15 precursors didn't decompose below 650 °C. Most of the processes that grew the metal burn the ligands of Ru, Rh or Ir, and none confirms the model's growth from a chloride, or of a silicide or an aluminide. The model also missed our pass mark on published processes for Co, Cu, Ni, Pt, W and four nitrides, with no silicide or aluminide among them. They were listed beforehand, but the model was then changed after runs on closely related cycles, and a few weren't calculated. In rev-vdW-DF2 it grew the metal in 13 of 15 that did (7 if every adsorbate crowds every other, and 4 in RPBE), though two of those were only a Cu precursor's own decomposition. The count stayed at 13 until more of nitrogen's steps were added, which made it 14, but that came after these results had been seen, so the gain is no test. It grew the metal in just 2 of 12 more that had been set aside as poorer tests. It grew a conducting nitride in 2 of 10 that did, and only from 450 °C. Of 28 that gave an oxide, another nitride or nothing, it wrongly grew the conductor in 11 (4 with that crowding), and nothing in 14. With O₂ or O₃ as the only co-reactant, all 12 processes of Co, Cu, Ni and W really gave oxides, but it gave the metal in 7. It was off by a mean 122 K (23% of the absolute temperature; +89 K with its sign) in 11 lowest reported temperatures of growth, most of all on the nitrides, against 79 K for guessing their median. In 11 temperatures of decomposition, many only bounds and none on Cu or Ni, it was off by 264 K (51%; +264 K), or 135 K (26%; +84 K) with graphite, against 66 K. Those figures count as 650 °C the 2 that didn't grow below that, and the 7 that didn't decompose (1 with graphite)."], "members": [{"member": "Mo((CH3)3CN)2(N(CH3)2)2", "note": "None up to 923 K in rev-vdW-DF2, r²SCAN+rVV10, optB88-vdW and RPBE. The precursor's carbon has no sink in the model's main runs, so any that stays shuts the face, and limits the growth by assumption. A lack of deposition by the precursor alone, or a window's upper end, is therefore no sign that it's stable. In the other limit, if its carbon can also become graphite with no barrier, which may be too easy, the precursor alone first goes on depositing at 550 °C in rev-vdW-DF2. Only bare C atoms and chains become graphite, so any other fragments can jam the face, and delay that by over 100 K. Near or below the simulated amounts of C*, DFT's layers rebuild the face or react, so their saturation is unsure, and a real face may go on reacting."}, {"member": "Mo((CH3)3CN)2Cl2", "note": "None up to 923 K in rev-vdW-DF2, r²SCAN+rVV10, optB88-vdW and RPBE. The precursor's carbon has no sink in the model's main runs, so any that stays shuts the face, and limits the growth by assumption. A lack of deposition by the precursor alone, or a window's upper end, is therefore no sign that it's stable. In the other limit, if its carbon can also become graphite with no barrier, which may be too easy, the precursor alone first goes on depositing at 625 °C in rev-vdW-DF2. Only bare C atoms and chains become graphite, so any other fragments can jam the face, and delay that by over 100 K."}, {"member": "Mo(N(CH3)2)4", "note": "None up to 923 K in rev-vdW-DF2, r²SCAN+rVV10, optB88-vdW and RPBE. The precursor's carbon has no sink in the model's main runs, so any that stays shuts the face, and limits the growth by assumption. A lack of deposition by the precursor alone, or a window's upper end, is therefore no sign that it's stable. In the other limit, if its carbon can also become graphite with no barrier, which may be too easy, the precursor alone first goes on depositing at 525 °C in rev-vdW-DF2. Only bare C atoms and chains become graphite, so any other fragments can jam the face, and delay that by over 100 K."}, {"member": "Mo(acac)3", "note": "None up to 923 K in rev-vdW-DF2, r²SCAN+rVV10, optB88-vdW and RPBE. As the precursor lands, a ligand already lets go of much of its hold on the metal, so its binding includes that, and its first barriers aren't those of the whole molecule. Whether a search finds such a form is partly chance, and can make similar precursors' binding differ by over 2 eV. The precursor's carbon has no sink in the model's main runs, so any that stays shuts the face, and limits the growth by assumption. A lack of deposition by the precursor alone, or a window's upper end, is therefore no sign that it's stable. In the other limit, if its carbon can also become graphite with no barrier, which may be too easy, the precursor alone first goes on depositing at 625 °C in rev-vdW-DF2. Only bare C atoms and chains become graphite, so any other fragments can jam the face, and delay that by over 100 K."}, {"member": "MoBr4", "note": "With shared crowding, none. The cycles already deposit from 423 K in rev-vdW-DF2 (solid Mo5Si3), 448 K in r²SCAN+rVV10 (solid MoSi2), 398 K in optB88-vdW (solid MoSi2) and 323 K in RPBE (solid Mo3Si), and only the favouring of that solid keeps this from counting. How much of it would form wasn't calculated. At 350 °C rev-vdW-DF2 favours solid MoSi2 after Si2H6, by 0.56 eV an atom. The model keeps such atoms on top, for another dose to remove, so a real film may be less pure, or that solid. MoBr3 leaves as fast as its vapour pressure in the model allows at 400 °C in r²SCAN+rVV10. That rate is an upper bound, and the pressure can be several powers of ten off, so any etching, onset or end of growth there is unsure.", "rev-vdW-DF2": 573.0, "r²SCAN+rVV10": 623.0, "optB88-vdW": 523.0, "RPBE": 348.0}, {"member": "MoCl4", "note": "With shared crowding, none. The cycles already deposit from 423 K in rev-vdW-DF2 (solid MoSi2), 448 K in r²SCAN+rVV10 (solid MoSi2), 398 K in optB88-vdW (solid MoSi2) and 323 K in RPBE (solid Mo5Si3), and only the favouring of that solid keeps this from counting. How much of it would form wasn't calculated. At 400 °C rev-vdW-DF2 favours solid MoSi2 after Si2H6, by 0.58 eV an atom. The model keeps such atoms on top, for another dose to remove, so a real film may be less pure, or that solid. MoCl3 leaves as fast as its vapour pressure in the model allows at 350 °C in rev-vdW-DF2; 350 to 400 °C in r²SCAN+rVV10; 375 to 400 °C in optB88-vdW. That rate is an upper bound, and the pressure can be several powers of ten off, so any etching, onset or end of growth there is unsure.", "rev-vdW-DF2": 673.0, "r²SCAN+rVV10": 773.0, "optB88-vdW": 623.0, "RPBE": 598.0}, {"member": "MoCl5", "note": "With shared crowding, 773 K. At 400 °C rev-vdW-DF2 favours solid MoCl2 after MoCl5, by 0.37 eV an atom; and MoSi2 after Si2H6, by 0.58 eV an atom. The model keeps such atoms on top, for another dose to remove, so a real film may be less pure, or that solid. MoCl4 leaves as fast as its vapour pressure in the model allows at 50 to 75 °C in optB88-vdW. That rate is an upper bound, and the pressure can be several powers of ten off, so any etching, onset or end of growth there is unsure. ", "rev-vdW-DF2": 648.0, "r²SCAN+rVV10": 698.0, "optB88-vdW": 348.0, "RPBE": 648.0}, {"member": "MoCp2Cl2", "note": "None up to 923 K in rev-vdW-DF2, r²SCAN+rVV10, optB88-vdW and RPBE. As the precursor lands, a ligand already lets go of much of its hold on the metal, so its binding includes that, and its first barriers aren't those of the whole molecule. Whether a search finds such a form is partly chance, and can make similar precursors' binding differ by over 2 eV. The precursor's carbon has no sink in the model's main runs, so any that stays shuts the face, and limits the growth by assumption. A lack of deposition by the precursor alone, or a window's upper end, is therefore no sign that it's stable. In the other limit, if its carbon can also become graphite with no barrier, which may be too easy, the precursor alone first goes on depositing at 400 °C in rev-vdW-DF2. Only bare C atoms and chains become graphite, so any other fragments can jam the face, and delay that by over 100 K."}, {"member": "MoF5", "note": "With shared crowding, 423 K. The cycles already deposit from 323 K in rev-vdW-DF2 (solid Mo3Si), 323 K in r²SCAN+rVV10 (solid Mo3Si) and 323 K in optB88-vdW (solid Mo3Si), and only the favouring of that solid keeps this from counting. How much of it would form wasn't calculated. At 250 °C rev-vdW-DF2 favours solid MoSi2 after Si2H6, by 0.51 eV an atom. The model keeps such atoms on top, for another dose to remove, so a real film may be less pure, or that solid. MoF4 leaves as fast as its vapour pressure in the model allows at 100 to 150 °C in rev-vdW-DF2; 175 to 250 °C in r²SCAN+rVV10; 150 to 200 °C in optB88-vdW. That rate is an upper bound, and the pressure can be several powers of ten off, so any etching, onset or end of growth there is unsure.", "rev-vdW-DF2": 348.0, "r²SCAN+rVV10": 373.0, "optB88-vdW": 348.0, "RPBE": 423.0}, {"member": "MoF6", "note": "Perhaps lower in optB88-vdW and RPBE. With shared crowding, none. The cycles already deposit from 323 K in rev-vdW-DF2 (solid Mo3Si) and 323 K in r²SCAN+rVV10 (solid Mo5Si3), and only the favouring of that solid keeps this from counting. How much of it would form wasn't calculated. At 250 °C rev-vdW-DF2 favours solid MoSi2 after Si2H6, by 0.51 eV an atom. The model keeps such atoms on top, for another dose to remove, so a real film may be less pure, or that solid. MoF5 leaves as fast as its vapour pressure in the model allows at 50 to 75 °C in r²SCAN+rVV10. That rate is an upper bound, and the pressure can be several powers of ten off, so any etching, onset or end of growth there is unsure. ", "rev-vdW-DF2": 348.0, "r²SCAN+rVV10": 398.0, "optB88-vdW": 323.0, "RPBE": 323.0}, {"member": "MoI4", "note": "With shared crowding, none. The cycles already deposit from 323 K in rev-vdW-DF2 (solid MoSi2), 373 K in r²SCAN+rVV10 (solid MoSi2), 323 K in optB88-vdW (solid MoSi2) and 323 K in RPBE (solid Mo5Si3), and only the favouring of that solid keeps this from counting. How much of it would form wasn't calculated. MoI3 leaves as fast as its vapour pressure in the model allows at 400 to 425 °C in rev-vdW-DF2; 425 to 525 °C in r²SCAN+rVV10; 425 to 450 °C in optB88-vdW. That rate is an upper bound, and the pressure can be several powers of ten off, so any etching, onset or end of growth there is unsure. In rev-vdW-DF2 MoI4's dose is over 10,000 times its vapour pressure at 50 to 75 °C, so it would probably just condense there. The model doesn't let it, so any growth there may be false.", "rev-vdW-DF2": 598.0, "r²SCAN+rVV10": 798.0, "optB88-vdW": 523.0, "RPBE": 448.0}, {"member": "MoO2(acac)2", "note": "None up to 923 K in rev-vdW-DF2, r²SCAN+rVV10, optB88-vdW and RPBE. The precursor's carbon has no sink in the model's main runs, so any that stays shuts the face, and limits the growth by assumption. A lack of deposition by the precursor alone, or a window's upper end, is therefore no sign that it's stable. In the other limit, if its carbon can also become graphite with no barrier, which may be too easy, the precursor alone first goes on depositing at 625 °C in rev-vdW-DF2. Only bare C atoms and chains become graphite, so any other fragments can jam the face, and delay that by over 100 K."}, {"member": "MoO2Br2", "note": "None up to 923 K in rev-vdW-DF2, r²SCAN+rVV10 and optB88-vdW. The cycles already deposit from 848 K in rev-vdW-DF2 (solid MoSi2), 873 K in optB88-vdW (solid SiO2) and 723 K in RPBE (solid SiO2), and only the favouring of that solid keeps this from counting. How much of it would form wasn't calculated. SiO leaves as fast as its vapour pressure in the model allows at 550 to 650 °C in rev-vdW-DF2; 550 to 650 °C in optB88-vdW; 425 to 550 °C in RPBE. That rate is an upper bound, and the pressure can be several powers of ten off, so any etching, onset or end of growth there is unsure. Near or below the simulated amounts of O*, DFT's layers rebuild the face or react, so their saturation is unsure, and a real face may go on reacting.", "RPBE": 823.0}, {"member": "MoO2Cl2", "note": "None up to 923 K in rev-vdW-DF2, r²SCAN+rVV10 and optB88-vdW. With shared crowding, 923 K. The cycles already deposit from 848 K in rev-vdW-DF2 (solid MoSi2), 873 K in optB88-vdW (solid SiO2) and 723 K in RPBE (solid SiO2), and only the favouring of that solid keeps this from counting. How much of it would form wasn't calculated. SiO leaves as fast as its vapour pressure in the model allows at 550 to 650 °C in rev-vdW-DF2; 550 to 650 °C in optB88-vdW; 425 to 550 °C in RPBE. That rate is an upper bound, and the pressure can be several powers of ten off, so any etching, onset or end of growth there is unsure. Near or below the simulated amounts of O*, DFT's layers rebuild the face or react, so their saturation is unsure, and a real face may go on reacting.", "RPBE": 823.0}, {"member": "MoO2F2", "note": "None up to 923 K in rev-vdW-DF2, r²SCAN+rVV10 and optB88-vdW. The cycles already deposit from 848 K in rev-vdW-DF2 (solid SiO2), 848 K in optB88-vdW (solid SiO2) and 723 K in RPBE (solid SiO2), and only the favouring of that solid keeps this from counting. How much of it would form wasn't calculated. MoO2F or SiO leaves as fast as its vapour pressure in the model allows at 475 to 650 °C in rev-vdW-DF2; 525 to 625 °C in r²SCAN+rVV10; 500 to 650 °C in optB88-vdW; 425 to 525 °C in RPBE. That rate is an upper bound, and the pressure can be several powers of ten off, so any etching, onset or end of growth there is unsure. Near or below the simulated amounts of O*, DFT's layers rebuild the face or react, so their saturation is unsure, and a real face may go on reacting.", "RPBE": 798.0}, {"member": "MoO2I2", "note": "None up to 923 K in rev-vdW-DF2, r²SCAN+rVV10 and optB88-vdW. The cycles already deposit from 848 K in rev-vdW-DF2 (solid MoSi2), 873 K in optB88-vdW (solid SiO2) and 723 K in RPBE (solid SiO2), and only the favouring of that solid keeps this from counting. How much of it would form wasn't calculated. SiO leaves as fast as its vapour pressure in the model allows at 550 to 650 °C in rev-vdW-DF2; 550 to 650 °C in optB88-vdW; 425 to 550 °C in RPBE. That rate is an upper bound, and the pressure can be several powers of ten off, so any etching, onset or end of growth there is unsure. In rev-vdW-DF2 MoO2I2's dose is over 10,000 times its vapour pressure at 50 to 75 °C, so it would probably just condense there. The model doesn't let it, so any growth there may be false. Near or below the simulated amounts of O*, DFT's layers rebuild the face or react, so their saturation is unsure, and a real face may go on reacting.", "RPBE": 823.0}, {"member": "MoOCl3", "note": "None up to 923 K in r²SCAN+rVV10. With shared crowding, 573 K. The cycles already deposit from 423 K in rev-vdW-DF2 (solid MoSi2), 398 K in optB88-vdW (solid MoSi2) and 448 K in RPBE (solid SiO2), and only the favouring of that solid keeps this from counting. How much of it would form wasn't calculated. MoCl3 or MoCl4 or MoOCl2 or SiO leaves as fast as its vapour pressure in the model allows at 300 and 550 to 650 °C in rev-vdW-DF2; 50 to 150, 350 to 375 and 550 to 650 °C in optB88-vdW; 425 to 475 °C in RPBE. That rate is an upper bound, and the pressure can be several powers of ten off, so any etching, onset or end of growth there is unsure.", "rev-vdW-DF2": 898.0, "optB88-vdW": 898.0, "RPBE": 698.0}, {"member": "MoOCl4", "note": "None up to 923 K in rev-vdW-DF2, r²SCAN+rVV10 and optB88-vdW. The cycles already deposit from 823 K in rev-vdW-DF2 (solid SiO2) and 848 K in optB88-vdW (solid SiO2), and only the favouring of that solid keeps this from counting. How much of it would form wasn't calculated. MoOCl3 or SiO leaves as fast as its vapour pressure in the model allows at 550 to 650 °C in rev-vdW-DF2; 50 and 550 to 650 °C in optB88-vdW; 425 to 525 °C in RPBE. That rate is an upper bound, and the pressure can be several powers of ten off, so any etching, onset or end of growth there is unsure. Near or below the simulated amounts of O*, DFT's layers rebuild the face or react, so their saturation is unsure, and a real face may go on reacting.", "RPBE": 773.0}, {"member": "MoOF4", "note": "With shared crowding, 373 K. The cycles already deposit from 323 K in rev-vdW-DF2 (solid SiO2) and 323 K in optB88-vdW (solid SiO2), and only the favouring of that solid keeps this from counting. How much of it would form wasn't calculated. At 250 °C rev-vdW-DF2 favours solid MoO2 after MoOF4, by 0.12 eV an atom; and MoSi2 after Si2H6, by 0.52 eV an atom. The model keeps such atoms on top, for another dose to remove, so a real film may be less pure, or that solid. MoF5 or MoOF3 or SiO leaves as fast as its vapour pressure in the model allows at 100 and 550 to 650 °C in rev-vdW-DF2; 50, 150 and 550 to 650 °C in optB88-vdW; 425 to 475 °C in RPBE. That rate is an upper bound, and the pressure can be several powers of ten off, so any etching, onset or end of growth there is unsure.", "rev-vdW-DF2": 348.0, "r²SCAN+rVV10": 373.0, "optB88-vdW": 348.0, "RPBE": 373.0}], "agreement": {"margin": 25.0, "all methods but RPBE": {"on_each_member's_sign": {"agree": 8, "disagree": 0}, "on_each_pair's_order": {"agree": 17, "disagree": 2, "too_close_to_tell": 9}}, "all methods": {"on_each_member's_sign": {"agree": 8, "disagree": 0}, "on_each_pair's_order": {"agree": 13, "disagree": 4, "too_close_to_tell": 11}}, "optB88-vdW against rev-vdW-DF2": {"on_each_member's_sign": {"agree": 8, "disagree": 0}, "on_each_pair's_order": {"agree": 18, "disagree": 2, "too_close_to_tell": 8}, "mean_difference": -62.5, "mean_absolute_difference_as_percent_of_the_mean_size": 11.3, "mean_absolute_difference_in_changes_between_members_as_percent_of_their_mean_size": 41.4}, "r²SCAN+rVV10 against rev-vdW-DF2": {"on_each_member's_sign": {"agree": 7, "disagree": 0}, "on_each_pair's_order": {"agree": 14, "disagree": 1, "too_close_to_tell": 6}, "mean_difference": 71.4, "mean_absolute_difference_as_percent_of_the_mean_size": 14.1, "mean_absolute_difference_in_changes_between_members_as_percent_of_their_mean_size": 37.0}, "RPBE against rev-vdW-DF2": {"on_each_member's_sign": {"agree": 8, "disagree": 0}, "on_each_pair's_order": {"agree": 19, "disagree": 1, "too_close_to_tell": 8}, "mean_difference": -71.9, "mean_absolute_difference_as_percent_of_the_mean_size": 17.5, "mean_absolute_difference_in_changes_between_members_as_percent_of_their_mean_size": 58.2}}}, {"quantity": "the lowest temperature at which the precursor by itself goes on depositing its metal, or a carbide, nitride, oxide or phosphide of it, in K", "methods_and_checks": ["Our own mean-field simulations of thermal ALD on one face of the film, every 25 °C from 50 to 650 °C, with rate constants from plane-wave DFT: rev-vdW-DF2's structures and vibrations, and each functional's single points. Doses are 10 Pa of the precursor for 2 s and 100 Pa of each co-reactant for 10 s. optB88-vdW is close kin to rev-vdW-DF2, and RPBE has no dispersion, which can give a molecule a false barrier to landing. The model has only the film's own surface and buries free carbon only where a quantity says so, so it can miss the decomposition that ends a real window. It assumes that by-products never return, so that an uphill cycle can run, that a dose of Si or B limits itself, and that just one layer of a compound film can react in a cycle, and mixes freely. It also assumes that H and a co-reactant's own species don't crowd the precursor's, though in DFT's layers they do. Many windows rest on that, so a note gives rev-vdW-DF2's value with shared crowding where it differs. Each cycle has its own list of steps, whose choice can change a carbon-bearing precursor's growth hundreds of times, and decide whether there is any. A full layer can jam, since a step's products need their whole size in it, which can give a false lack of growth. Growth can be very sensitive to those sizes: making one residue 7% smaller cut one cycle's a hundredfold, and giving fragments that differ only in H their own sizes, in place of one, moved some onsets by over 200 K, in several functionals alike. Growth counts as the film's where it's near its composition, the precursor doesn't go on depositing with its residues, and no one foreign solid stays favoured, with over one atom a nm² of its foreign elements on the face, through all the doses (in unlimited growth, the precursor's) of the last cycle, or of most of the last ones where they swing. One usually is after some dose, so a real film may be impure. Growth doesn't count as self-limited where a longer dose of the precursor, or of a co-reactant with Al or Zn, was found to raise the deposit steeply, to several layers. All four functionals put every checked deposition from a halide, a carbonyl or RuO4 too far uphill, by about half of its enthalpy's mean size, so a lack of growth, or etching, may be false even where they agree. This model missed our pass mark against published processes (70% of each outcome right, and temperatures within 50 K, better than guessing their median and 75% in order). So did an earlier version, whose cases guided its changes. It ran at its own doses, on flat faces, and is fitted to no case, but wasn't built blind to any. Growth counted, self-limited or not, at any temperature that the paper tried, unless one foreign solid stayed favoured. The figures are rev-vdW-DF2's. Its new cases are too few for a pass. Of 6 processes that grew the metal, it grew it in 3, but all of those are just old cases with one more dose. In 6 that grew an oxide or a nitride, it grew no metal, but nothing else either. For 7 precursors, its temperatures of decomposition were a mean 219 K from the published ones (42% of the absolute temperature; +162 K with its sign), or 120 K (23%; +40 K) if their carbon can become graphite, against 85 K for guessing their median. Many of the published ones are only upper bounds, and one is disputed. On the old cases, which are no test of the changes, it grew the metal in 19 of the 24 that did (RPBE in 4, and rev-vdW-DF2 in 2 if every adsorbate crowds every other), and wrongly in 3 of the 11 that didn't. It was off by 78 K (16%; +58 K) in 18 lowest reported temperatures of growth, against 47 K for guessing, and by 267 K (50%; +255 K) in 8 of decomposition, or 126 K (24%; +37 K) with graphite, against 86 K. Temperatures outside 50 to 650 °C count as those ends, and without graphite 9 of the 15 precursors didn't decompose below 650 °C. Most of the processes that grew the metal burn the ligands of Ru, Rh or Ir, and none confirms the model's growth from a chloride, or of a silicide or an aluminide. The model also missed our pass mark on published processes for Co, Cu, Ni, Pt, W and four nitrides, with no silicide or aluminide among them. They were listed beforehand, but the model was then changed after runs on closely related cycles, and a few weren't calculated. In rev-vdW-DF2 it grew the metal in 13 of 15 that did (7 if every adsorbate crowds every other, and 4 in RPBE), though two of those were only a Cu precursor's own decomposition. The count stayed at 13 until more of nitrogen's steps were added, which made it 14, but that came after these results had been seen, so the gain is no test. It grew the metal in just 2 of 12 more that had been set aside as poorer tests. It grew a conducting nitride in 2 of 10 that did, and only from 450 °C. Of 28 that gave an oxide, another nitride or nothing, it wrongly grew the conductor in 11 (4 with that crowding), and nothing in 14. With O₂ or O₃ as the only co-reactant, all 12 processes of Co, Cu, Ni and W really gave oxides, but it gave the metal in 7. It was off by a mean 122 K (23% of the absolute temperature; +89 K with its sign) in 11 lowest reported temperatures of growth, most of all on the nitrides, against 79 K for guessing their median. In 11 temperatures of decomposition, many only bounds and none on Cu or Ni, it was off by 264 K (51%; +264 K), or 135 K (26%; +84 K) with graphite, against 66 K. Those figures count as 650 °C the 2 that didn't grow below that, and the 7 that didn't decompose (1 with graphite)."], "members": [{"member": "Mo((CH3)3CN)2(N(CH3)2)2", "note": "No temperature can be given in rev-vdW-DF2, r²SCAN+rVV10, optB88-vdW and RPBE. The precursor's carbon has no sink in the model's main runs, so any that stays shuts the face, and limits the growth by assumption. A lack of deposition by the precursor alone, or a window's upper end, is therefore no sign that it's stable. In the other limit, if its carbon can also become graphite with no barrier, which may be too easy, the precursor alone first goes on depositing at 550 °C in rev-vdW-DF2. Only bare C atoms and chains become graphite, so any other fragments can jam the face, and delay that by over 100 K. Near or below the simulated amounts of C*, DFT's layers rebuild the face or react, so their saturation is unsure, and a real face may go on reacting."}, {"member": "Mo((CH3)3CN)2Cl2", "note": "No temperature can be given in rev-vdW-DF2, r²SCAN+rVV10, optB88-vdW and RPBE. The precursor's carbon has no sink in the model's main runs, so any that stays shuts the face, and limits the growth by assumption. A lack of deposition by the precursor alone, or a window's upper end, is therefore no sign that it's stable. In the other limit, if its carbon can also become graphite with no barrier, which may be too easy, the precursor alone first goes on depositing at 625 °C in rev-vdW-DF2. Only bare C atoms and chains become graphite, so any other fragments can jam the face, and delay that by over 100 K."}, {"member": "Mo(N(CH3)2)4", "note": "No temperature can be given in rev-vdW-DF2, r²SCAN+rVV10, optB88-vdW and RPBE. The precursor's carbon has no sink in the model's main runs, so any that stays shuts the face, and limits the growth by assumption. A lack of deposition by the precursor alone, or a window's upper end, is therefore no sign that it's stable. In the other limit, if its carbon can also become graphite with no barrier, which may be too easy, the precursor alone first goes on depositing at 525 °C in rev-vdW-DF2. Only bare C atoms and chains become graphite, so any other fragments can jam the face, and delay that by over 100 K."}, {"member": "Mo(acac)3", "note": "No temperature can be given in rev-vdW-DF2, r²SCAN+rVV10, optB88-vdW and RPBE. As the precursor lands, a ligand already lets go of much of its hold on the metal, so its binding includes that, and its first barriers aren't those of the whole molecule. Whether a search finds such a form is partly chance, and can make similar precursors' binding differ by over 2 eV. The precursor's carbon has no sink in the model's main runs, so any that stays shuts the face, and limits the growth by assumption. A lack of deposition by the precursor alone, or a window's upper end, is therefore no sign that it's stable. In the other limit, if its carbon can also become graphite with no barrier, which may be too easy, the precursor alone first goes on depositing at 625 °C in rev-vdW-DF2. Only bare C atoms and chains become graphite, so any other fragments can jam the face, and delay that by over 100 K."}, {"member": "MoBr4", "note": "None up to 923 K in RPBE.", "rev-vdW-DF2": 723.0, "r²SCAN+rVV10": 823.0, "optB88-vdW": 748.0}, {"member": "MoCl4", "note": "None up to 923 K in rev-vdW-DF2, r²SCAN+rVV10, optB88-vdW and RPBE."}, {"member": "MoCl5", "note": "None up to 923 K in rev-vdW-DF2, r²SCAN+rVV10, optB88-vdW and RPBE. MoCl4 leaves as fast as its vapour pressure in the model allows at 50 °C in optB88-vdW. That rate is an upper bound, and the pressure can be several powers of ten off, so any etching, onset or end of growth there is unsure."}, {"member": "MoCp2Cl2", "note": "No temperature can be given in rev-vdW-DF2, r²SCAN+rVV10, optB88-vdW and RPBE. As the precursor lands, a ligand already lets go of much of its hold on the metal, so its binding includes that, and its first barriers aren't those of the whole molecule. Whether a search finds such a form is partly chance, and can make similar precursors' binding differ by over 2 eV. The precursor's carbon has no sink in the model's main runs, so any that stays shuts the face, and limits the growth by assumption. A lack of deposition by the precursor alone, or a window's upper end, is therefore no sign that it's stable. In the other limit, if its carbon can also become graphite with no barrier, which may be too easy, the precursor alone first goes on depositing at 400 °C in rev-vdW-DF2. Only bare C atoms and chains become graphite, so any other fragments can jam the face, and delay that by over 100 K."}, {"member": "MoF5", "note": "None up to 923 K in rev-vdW-DF2 and RPBE. MoF4 leaves as fast as its vapour pressure in the model allows at 100 °C in rev-vdW-DF2; 175 to 225 °C in r²SCAN+rVV10; 150 to 175 °C in optB88-vdW. That rate is an upper bound, and the pressure can be several powers of ten off, so any etching, onset or end of growth there is unsure.", "r²SCAN+rVV10": 448.0, "optB88-vdW": 423.0}, {"member": "MoF6", "note": "None up to 923 K in rev-vdW-DF2, r²SCAN+rVV10, optB88-vdW and RPBE."}, {"member": "MoI4", "note": "MoI3 leaves as fast as its vapour pressure in the model allows at 400 to 425 °C in rev-vdW-DF2; 425 to 525 °C in r²SCAN+rVV10; 425 to 450 °C in optB88-vdW. That rate is an upper bound, and the pressure can be several powers of ten off, so any etching, onset or end of growth there is unsure. In rev-vdW-DF2 MoI4's dose is over 10,000 times its vapour pressure at 50 to 75 °C, so it would probably just condense there. The model doesn't let it, so any growth there may be false.", "rev-vdW-DF2": 523.0, "r²SCAN+rVV10": 623.0, "optB88-vdW": 548.0, "RPBE": 448.0}, {"member": "MoO2(acac)2", "note": "No temperature can be given in rev-vdW-DF2, r²SCAN+rVV10, optB88-vdW and RPBE. The precursor's carbon has no sink in the model's main runs, so any that stays shuts the face, and limits the growth by assumption. A lack of deposition by the precursor alone, or a window's upper end, is therefore no sign that it's stable. In the other limit, if its carbon can also become graphite with no barrier, which may be too easy, the precursor alone first goes on depositing at 625 °C in rev-vdW-DF2. Only bare C atoms and chains become graphite, so any other fragments can jam the face, and delay that by over 100 K."}, {"member": "MoO2Br2", "note": "None up to 923 K in rev-vdW-DF2, r²SCAN+rVV10, optB88-vdW and RPBE. Near or below the simulated amounts of O*, DFT's layers rebuild the face or react, so their saturation is unsure, and a real face may go on reacting."}, {"member": "MoO2Cl2", "note": "None up to 923 K in rev-vdW-DF2, r²SCAN+rVV10, optB88-vdW and RPBE. Near or below the simulated amounts of O*, DFT's layers rebuild the face or react, so their saturation is unsure, and a real face may go on reacting."}, {"member": "MoO2F2", "note": "None up to 923 K in rev-vdW-DF2, r²SCAN+rVV10, optB88-vdW and RPBE. Near or below the simulated amounts of O*, DFT's layers rebuild the face or react, so their saturation is unsure, and a real face may go on reacting."}, {"member": "MoO2I2", "note": "None up to 923 K in rev-vdW-DF2, r²SCAN+rVV10, optB88-vdW and RPBE. In rev-vdW-DF2 MoO2I2's dose is over 10,000 times its vapour pressure at 50 to 75 °C, so it would probably just condense there. The model doesn't let it, so any growth there may be false. Near or below the simulated amounts of O*, DFT's layers rebuild the face or react, so their saturation is unsure, and a real face may go on reacting."}, {"member": "MoOCl3", "note": "None up to 923 K in r²SCAN+rVV10, optB88-vdW and RPBE. MoCl3 or MoCl4 or MoOCl2 leaves as fast as its vapour pressure in the model allows at 50 to 150 and 350 to 375 °C in optB88-vdW. That rate is an upper bound, and the pressure can be several powers of ten off, so any etching, onset or end of growth there is unsure.", "rev-vdW-DF2": 648.0}, {"member": "MoOCl4", "note": "None up to 923 K in rev-vdW-DF2, r²SCAN+rVV10, optB88-vdW and RPBE. Near or below the simulated amounts of O*, DFT's layers rebuild the face or react, so their saturation is unsure, and a real face may go on reacting."}, {"member": "MoOF4", "note": "None up to 923 K in rev-vdW-DF2, r²SCAN+rVV10, optB88-vdW and RPBE."}], "agreement": {"margin": 25.0, "all methods but RPBE": {"on_each_member's_sign": {"agree": 3, "disagree": 0}, "on_each_pair's_order": {"agree": 3, "disagree": 0}}, "all methods": {"on_each_member's_sign": {"agree": 3, "disagree": 0}, "on_each_pair's_order": {"agree": 3, "disagree": 0}}, "r²SCAN+rVV10 against rev-vdW-DF2": {"on_each_member's_sign": {"agree": 2, "disagree": 0}, "on_each_pair's_order": {"agree": 1, "disagree": 0}, "mean_difference": 100.0, "mean_absolute_difference_as_percent_of_the_mean_size": 16.1, "mean_absolute_difference_in_changes_between_members_as_percent_of_their_mean_size": 0.0}, "optB88-vdW against rev-vdW-DF2": {"on_each_member's_sign": {"agree": 2, "disagree": 0}, "on_each_pair's_order": {"agree": 1, "disagree": 0}, "mean_difference": 25.0, "mean_absolute_difference_as_percent_of_the_mean_size": 4.0, "mean_absolute_difference_in_changes_between_members_as_percent_of_their_mean_size": 0.0}}}, {"quantity": "the lowest temperature at which one dose of the precursor by itself leaves a C atom a nm² in broken ligands, in K", "methods_and_checks": ["Our own mean-field simulations of thermal ALD on one face of the film, every 25 °C from 50 to 650 °C, with rate constants from plane-wave DFT: rev-vdW-DF2's structures and vibrations, and each functional's single points. Doses are 10 Pa of the precursor for 2 s and 100 Pa of each co-reactant for 10 s. optB88-vdW is close kin to rev-vdW-DF2, and RPBE has no dispersion, which can give a molecule a false barrier to landing. The model has only the film's own surface and buries free carbon only where a quantity says so, so it can miss the decomposition that ends a real window. It assumes that by-products never return, so that an uphill cycle can run, that a dose of Si or B limits itself, and that just one layer of a compound film can react in a cycle, and mixes freely. It also assumes that H and a co-reactant's own species don't crowd the precursor's, though in DFT's layers they do. Many windows rest on that, so a note gives rev-vdW-DF2's value with shared crowding where it differs. Each cycle has its own list of steps, whose choice can change a carbon-bearing precursor's growth hundreds of times, and decide whether there is any. A full layer can jam, since a step's products need their whole size in it, which can give a false lack of growth. Growth can be very sensitive to those sizes: making one residue 7% smaller cut one cycle's a hundredfold, and giving fragments that differ only in H their own sizes, in place of one, moved some onsets by over 200 K, in several functionals alike. Growth counts as the film's where it's near its composition, the precursor doesn't go on depositing with its residues, and no one foreign solid stays favoured, with over one atom a nm² of its foreign elements on the face, through all the doses (in unlimited growth, the precursor's) of the last cycle, or of most of the last ones where they swing. One usually is after some dose, so a real film may be impure. Growth doesn't count as self-limited where a longer dose of the precursor, or of a co-reactant with Al or Zn, was found to raise the deposit steeply, to several layers. All four functionals put every checked deposition from a halide, a carbonyl or RuO4 too far uphill, by about half of its enthalpy's mean size, so a lack of growth, or etching, may be false even where they agree. This model missed our pass mark against published processes (70% of each outcome right, and temperatures within 50 K, better than guessing their median and 75% in order). So did an earlier version, whose cases guided its changes. It ran at its own doses, on flat faces, and is fitted to no case, but wasn't built blind to any. Growth counted, self-limited or not, at any temperature that the paper tried, unless one foreign solid stayed favoured. The figures are rev-vdW-DF2's. Its new cases are too few for a pass. Of 6 processes that grew the metal, it grew it in 3, but all of those are just old cases with one more dose. In 6 that grew an oxide or a nitride, it grew no metal, but nothing else either. For 7 precursors, its temperatures of decomposition were a mean 219 K from the published ones (42% of the absolute temperature; +162 K with its sign), or 120 K (23%; +40 K) if their carbon can become graphite, against 85 K for guessing their median. Many of the published ones are only upper bounds, and one is disputed. On the old cases, which are no test of the changes, it grew the metal in 19 of the 24 that did (RPBE in 4, and rev-vdW-DF2 in 2 if every adsorbate crowds every other), and wrongly in 3 of the 11 that didn't. It was off by 78 K (16%; +58 K) in 18 lowest reported temperatures of growth, against 47 K for guessing, and by 267 K (50%; +255 K) in 8 of decomposition, or 126 K (24%; +37 K) with graphite, against 86 K. Temperatures outside 50 to 650 °C count as those ends, and without graphite 9 of the 15 precursors didn't decompose below 650 °C. Most of the processes that grew the metal burn the ligands of Ru, Rh or Ir, and none confirms the model's growth from a chloride, or of a silicide or an aluminide. The model also missed our pass mark on published processes for Co, Cu, Ni, Pt, W and four nitrides, with no silicide or aluminide among them. They were listed beforehand, but the model was then changed after runs on closely related cycles, and a few weren't calculated. In rev-vdW-DF2 it grew the metal in 13 of 15 that did (7 if every adsorbate crowds every other, and 4 in RPBE), though two of those were only a Cu precursor's own decomposition. The count stayed at 13 until more of nitrogen's steps were added, which made it 14, but that came after these results had been seen, so the gain is no test. It grew the metal in just 2 of 12 more that had been set aside as poorer tests. It grew a conducting nitride in 2 of 10 that did, and only from 450 °C. Of 28 that gave an oxide, another nitride or nothing, it wrongly grew the conductor in 11 (4 with that crowding), and nothing in 14. With O₂ or O₃ as the only co-reactant, all 12 processes of Co, Cu, Ni and W really gave oxides, but it gave the metal in 7. It was off by a mean 122 K (23% of the absolute temperature; +89 K with its sign) in 11 lowest reported temperatures of growth, most of all on the nitrides, against 79 K for guessing their median. In 11 temperatures of decomposition, many only bounds and none on Cu or Ni, it was off by 264 K (51%; +264 K), or 135 K (26%; +84 K) with graphite, against 66 K. Those figures count as 650 °C the 2 that didn't grow below that, and the 7 that didn't decompose (1 with graphite)."], "members": [{"member": "Mo((CH3)3CN)2(N(CH3)2)2", "note": "None up to 923 K in RPBE. Perhaps lower in rev-vdW-DF2, r²SCAN+rVV10 and optB88-vdW. The precursor's carbon has no sink in the model's main runs, so any that stays shuts the face, and limits the growth by assumption. A lack of deposition by the precursor alone, or a window's upper end, is therefore no sign that it's stable. In the other limit, if its carbon can also become graphite with no barrier, which may be too easy, the precursor alone first goes on depositing at 550 °C in rev-vdW-DF2. Only bare C atoms and chains become graphite, so any other fragments can jam the face, and delay that by over 100 K. Near or below the simulated amounts of C*, DFT's layers rebuild the face or react, so their saturation is unsure, and a real face may go on reacting.", "rev-vdW-DF2": 323.0, "r²SCAN+rVV10": 323.0, "optB88-vdW": 323.0}, {"member": "Mo((CH3)3CN)2Cl2", "note": "Perhaps lower in rev-vdW-DF2, r²SCAN+rVV10, optB88-vdW and RPBE. The precursor's carbon has no sink in the model's main runs, so any that stays shuts the face, and limits the growth by assumption. A lack of deposition by the precursor alone, or a window's upper end, is therefore no sign that it's stable. In the other limit, if its carbon can also become graphite with no barrier, which may be too easy, the precursor alone first goes on depositing at 625 °C in rev-vdW-DF2. Only bare C atoms and chains become graphite, so any other fragments can jam the face, and delay that by over 100 K.", "rev-vdW-DF2": 323.0, "r²SCAN+rVV10": 323.0, "optB88-vdW": 323.0, "RPBE": 323.0}, {"member": "Mo(N(CH3)2)4", "note": "Perhaps lower in rev-vdW-DF2, r²SCAN+rVV10, optB88-vdW and RPBE. The precursor's carbon has no sink in the model's main runs, so any that stays shuts the face, and limits the growth by assumption. A lack of deposition by the precursor alone, or a window's upper end, is therefore no sign that it's stable. In the other limit, if its carbon can also become graphite with no barrier, which may be too easy, the precursor alone first goes on depositing at 525 °C in rev-vdW-DF2. Only bare C atoms and chains become graphite, so any other fragments can jam the face, and delay that by over 100 K.", "rev-vdW-DF2": 323.0, "r²SCAN+rVV10": 323.0, "optB88-vdW": 323.0, "RPBE": 323.0}, {"member": "Mo(acac)3", "note": "Perhaps lower in RPBE. With shared crowding, 373 K. As the precursor lands, a ligand already lets go of much of its hold on the metal, so its binding includes that, and its first barriers aren't those of the whole molecule. Whether a search finds such a form is partly chance, and can make similar precursors' binding differ by over 2 eV. The precursor's carbon has no sink in the model's main runs, so any that stays shuts the face, and limits the growth by assumption. A lack of deposition by the precursor alone, or a window's upper end, is therefore no sign that it's stable. In the other limit, if its carbon can also become graphite with no barrier, which may be too easy, the precursor alone first goes on depositing at 625 °C in rev-vdW-DF2. Only bare C atoms and chains become graphite, so any other fragments can jam the face, and delay that by over 100 K.", "rev-vdW-DF2": 348.0, "r²SCAN+rVV10": 423.0, "optB88-vdW": 348.0, "RPBE": 323.0}, {"member": "MoCp2Cl2", "note": "Perhaps lower in rev-vdW-DF2, r²SCAN+rVV10, optB88-vdW and RPBE. As the precursor lands, a ligand already lets go of much of its hold on the metal, so its binding includes that, and its first barriers aren't those of the whole molecule. Whether a search finds such a form is partly chance, and can make similar precursors' binding differ by over 2 eV. The precursor's carbon has no sink in the model's main runs, so any that stays shuts the face, and limits the growth by assumption. A lack of deposition by the precursor alone, or a window's upper end, is therefore no sign that it's stable. In the other limit, if its carbon can also become graphite with no barrier, which may be too easy, the precursor alone first goes on depositing at 400 °C in rev-vdW-DF2. Only bare C atoms and chains become graphite, so any other fragments can jam the face, and delay that by over 100 K.", "rev-vdW-DF2": 323.0, "r²SCAN+rVV10": 323.0, "optB88-vdW": 323.0, "RPBE": 323.0}, {"member": "MoO2(acac)2", "note": "Perhaps lower in rev-vdW-DF2, r²SCAN+rVV10, optB88-vdW and RPBE. The precursor's carbon has no sink in the model's main runs, so any that stays shuts the face, and limits the growth by assumption. A lack of deposition by the precursor alone, or a window's upper end, is therefore no sign that it's stable. In the other limit, if its carbon can also become graphite with no barrier, which may be too easy, the precursor alone first goes on depositing at 625 °C in rev-vdW-DF2. Only bare C atoms and chains become graphite, so any other fragments can jam the face, and delay that by over 100 K.", "rev-vdW-DF2": 323.0, "r²SCAN+rVV10": 323.0, "optB88-vdW": 323.0, "RPBE": 323.0}], "agreement": {"margin": 25.0, "all methods but RPBE": {"on_each_member's_sign": {"agree": 6, "disagree": 0}, "on_each_pair's_order": {"agree": 0, "disagree": 0, "too_close_to_tell": 15}}, "all methods": {"on_each_member's_sign": {"agree": 6, "disagree": 0}, "on_each_pair's_order": {"agree": 0, "disagree": 0, "too_close_to_tell": 15}}, "r²SCAN+rVV10 against rev-vdW-DF2": {"on_each_member's_sign": {"agree": 6, "disagree": 0}, "on_each_pair's_order": {"agree": 0, "disagree": 0, "too_close_to_tell": 15}, "mean_difference": 12.5, "mean_absolute_difference_as_percent_of_the_mean_size": 3.8, "mean_absolute_difference_in_changes_between_members_as_percent_of_their_mean_size": null}, "optB88-vdW against rev-vdW-DF2": {"on_each_member's_sign": {"agree": 6, "disagree": 0}, "on_each_pair's_order": {"agree": 0, "disagree": 0, "too_close_to_tell": 15}, "mean_difference": 0.0, "mean_absolute_difference_as_percent_of_the_mean_size": 0.0, "mean_absolute_difference_in_changes_between_members_as_percent_of_their_mean_size": null}, "RPBE against rev-vdW-DF2": {"on_each_member's_sign": {"agree": 5, "disagree": 0}, "on_each_pair's_order": {"agree": 0, "disagree": 0, "too_close_to_tell": 10}, "mean_difference": -5.0, "mean_absolute_difference_as_percent_of_the_mean_size": 1.5, "mean_absolute_difference_in_changes_between_members_as_percent_of_their_mean_size": null}}}, {"quantity": "the lowest temperature at which the precursor by itself goes on depositing if its carbon can also become graphite with no barrier, in K", "methods_and_checks": ["Our own mean-field simulations of thermal ALD on one face of the film, every 25 °C from 50 to 650 °C, with rate constants from plane-wave DFT: rev-vdW-DF2's structures and vibrations, and each functional's single points. Doses are 10 Pa of the precursor for 2 s and 100 Pa of each co-reactant for 10 s. optB88-vdW is close kin to rev-vdW-DF2, and RPBE has no dispersion, which can give a molecule a false barrier to landing. The model has only the film's own surface and buries free carbon only where a quantity says so, so it can miss the decomposition that ends a real window. It assumes that by-products never return, so that an uphill cycle can run, that a dose of Si or B limits itself, and that just one layer of a compound film can react in a cycle, and mixes freely. It also assumes that H and a co-reactant's own species don't crowd the precursor's, though in DFT's layers they do. Many windows rest on that, so a note gives rev-vdW-DF2's value with shared crowding where it differs. Each cycle has its own list of steps, whose choice can change a carbon-bearing precursor's growth hundreds of times, and decide whether there is any. A full layer can jam, since a step's products need their whole size in it, which can give a false lack of growth. Growth can be very sensitive to those sizes: making one residue 7% smaller cut one cycle's a hundredfold, and giving fragments that differ only in H their own sizes, in place of one, moved some onsets by over 200 K, in several functionals alike. Growth counts as the film's where it's near its composition, the precursor doesn't go on depositing with its residues, and no one foreign solid stays favoured, with over one atom a nm² of its foreign elements on the face, through all the doses (in unlimited growth, the precursor's) of the last cycle, or of most of the last ones where they swing. One usually is after some dose, so a real film may be impure. Growth doesn't count as self-limited where a longer dose of the precursor, or of a co-reactant with Al or Zn, was found to raise the deposit steeply, to several layers. All four functionals put every checked deposition from a halide, a carbonyl or RuO4 too far uphill, by about half of its enthalpy's mean size, so a lack of growth, or etching, may be false even where they agree. This model missed our pass mark against published processes (70% of each outcome right, and temperatures within 50 K, better than guessing their median and 75% in order). So did an earlier version, whose cases guided its changes. It ran at its own doses, on flat faces, and is fitted to no case, but wasn't built blind to any. Growth counted, self-limited or not, at any temperature that the paper tried, unless one foreign solid stayed favoured. The figures are rev-vdW-DF2's. Its new cases are too few for a pass. Of 6 processes that grew the metal, it grew it in 3, but all of those are just old cases with one more dose. In 6 that grew an oxide or a nitride, it grew no metal, but nothing else either. For 7 precursors, its temperatures of decomposition were a mean 219 K from the published ones (42% of the absolute temperature; +162 K with its sign), or 120 K (23%; +40 K) if their carbon can become graphite, against 85 K for guessing their median. Many of the published ones are only upper bounds, and one is disputed. On the old cases, which are no test of the changes, it grew the metal in 19 of the 24 that did (RPBE in 4, and rev-vdW-DF2 in 2 if every adsorbate crowds every other), and wrongly in 3 of the 11 that didn't. It was off by 78 K (16%; +58 K) in 18 lowest reported temperatures of growth, against 47 K for guessing, and by 267 K (50%; +255 K) in 8 of decomposition, or 126 K (24%; +37 K) with graphite, against 86 K. Temperatures outside 50 to 650 °C count as those ends, and without graphite 9 of the 15 precursors didn't decompose below 650 °C. Most of the processes that grew the metal burn the ligands of Ru, Rh or Ir, and none confirms the model's growth from a chloride, or of a silicide or an aluminide. The model also missed our pass mark on published processes for Co, Cu, Ni, Pt, W and four nitrides, with no silicide or aluminide among them. They were listed beforehand, but the model was then changed after runs on closely related cycles, and a few weren't calculated. In rev-vdW-DF2 it grew the metal in 13 of 15 that did (7 if every adsorbate crowds every other, and 4 in RPBE), though two of those were only a Cu precursor's own decomposition. The count stayed at 13 until more of nitrogen's steps were added, which made it 14, but that came after these results had been seen, so the gain is no test. It grew the metal in just 2 of 12 more that had been set aside as poorer tests. It grew a conducting nitride in 2 of 10 that did, and only from 450 °C. Of 28 that gave an oxide, another nitride or nothing, it wrongly grew the conductor in 11 (4 with that crowding), and nothing in 14. With O₂ or O₃ as the only co-reactant, all 12 processes of Co, Cu, Ni and W really gave oxides, but it gave the metal in 7. It was off by a mean 122 K (23% of the absolute temperature; +89 K with its sign) in 11 lowest reported temperatures of growth, most of all on the nitrides, against 79 K for guessing their median. In 11 temperatures of decomposition, many only bounds and none on Cu or Ni, it was off by 264 K (51%; +264 K), or 135 K (26%; +84 K) with graphite, against 66 K. Those figures count as 650 °C the 2 that didn't grow below that, and the 7 that didn't decompose (1 with graphite)."], "members": [{"member": "Mo((CH3)3CN)2(N(CH3)2)2", "note": "No temperature can be given in RPBE. The precursor's carbon has no sink in the model's main runs, so any that stays shuts the face, and limits the growth by assumption. A lack of deposition by the precursor alone, or a window's upper end, is therefore no sign that it's stable. In the other limit, if its carbon can also become graphite with no barrier, which may be too easy, the precursor alone first goes on depositing at 550 °C in rev-vdW-DF2. Only bare C atoms and chains become graphite, so any other fragments can jam the face, and delay that by over 100 K. Near or below the simulated amounts of C*, DFT's layers rebuild the face or react, so their saturation is unsure, and a real face may go on reacting.", "rev-vdW-DF2": 823.0, "r²SCAN+rVV10": 873.0, "optB88-vdW": 823.0}, {"member": "Mo((CH3)3CN)2Cl2", "note": "No temperature can be given in RPBE. With shared crowding, none. The precursor's carbon has no sink in the model's main runs, so any that stays shuts the face, and limits the growth by assumption. A lack of deposition by the precursor alone, or a window's upper end, is therefore no sign that it's stable. In the other limit, if its carbon can also become graphite with no barrier, which may be too easy, the precursor alone first goes on depositing at 625 °C in rev-vdW-DF2. Only bare C atoms and chains become graphite, so any other fragments can jam the face, and delay that by over 100 K.", "rev-vdW-DF2": 898.0, "r²SCAN+rVV10": 873.0, "optB88-vdW": 898.0}, {"member": "Mo(N(CH3)2)4", "note": "No temperature can be given in RPBE. The precursor's carbon has no sink in the model's main runs, so any that stays shuts the face, and limits the growth by assumption. A lack of deposition by the precursor alone, or a window's upper end, is therefore no sign that it's stable. In the other limit, if its carbon can also become graphite with no barrier, which may be too easy, the precursor alone first goes on depositing at 525 °C in rev-vdW-DF2. Only bare C atoms and chains become graphite, so any other fragments can jam the face, and delay that by over 100 K.", "rev-vdW-DF2": 798.0, "r²SCAN+rVV10": 848.0, "optB88-vdW": 798.0}, {"member": "Mo(acac)3", "note": "No temperature can be given in r²SCAN+rVV10 and RPBE. As the precursor lands, a ligand already lets go of much of its hold on the metal, so its binding includes that, and its first barriers aren't those of the whole molecule. Whether a search finds such a form is partly chance, and can make similar precursors' binding differ by over 2 eV. The precursor's carbon has no sink in the model's main runs, so any that stays shuts the face, and limits the growth by assumption. A lack of deposition by the precursor alone, or a window's upper end, is therefore no sign that it's stable. In the other limit, if its carbon can also become graphite with no barrier, which may be too easy, the precursor alone first goes on depositing at 625 °C in rev-vdW-DF2. Only bare C atoms and chains become graphite, so any other fragments can jam the face, and delay that by over 100 K.", "rev-vdW-DF2": 898.0, "optB88-vdW": 898.0}, {"member": "MoCp2Cl2", "note": "As the precursor lands, a ligand already lets go of much of its hold on the metal, so its binding includes that, and its first barriers aren't those of the whole molecule. Whether a search finds such a form is partly chance, and can make similar precursors' binding differ by over 2 eV. The precursor's carbon has no sink in the model's main runs, so any that stays shuts the face, and limits the growth by assumption. A lack of deposition by the precursor alone, or a window's upper end, is therefore no sign that it's stable. In the other limit, if its carbon can also become graphite with no barrier, which may be too easy, the precursor alone first goes on depositing at 400 °C in rev-vdW-DF2. Only bare C atoms and chains become graphite, so any other fragments can jam the face, and delay that by over 100 K.", "rev-vdW-DF2": 673.0, "r²SCAN+rVV10": 548.0, "optB88-vdW": 673.0, "RPBE": 698.0}, {"member": "MoO2(acac)2", "note": "No temperature can be given in r²SCAN+rVV10 and RPBE. The precursor's carbon has no sink in the model's main runs, so any that stays shuts the face, and limits the growth by assumption. A lack of deposition by the precursor alone, or a window's upper end, is therefore no sign that it's stable. In the other limit, if its carbon can also become graphite with no barrier, which may be too easy, the precursor alone first goes on depositing at 625 °C in rev-vdW-DF2. Only bare C atoms and chains become graphite, so any other fragments can jam the face, and delay that by over 100 K.", "rev-vdW-DF2": 898.0, "optB88-vdW": 898.0}], "agreement": {"margin": 25.0, "all methods but RPBE": {"on_each_member's_sign": {"agree": 6, "disagree": 0}, "on_each_pair's_order": {"agree": 9, "disagree": 0, "too_close_to_tell": 6}}, "all methods": {"on_each_member's_sign": {"agree": 6, "disagree": 0}, "on_each_pair's_order": {"agree": 9, "disagree": 0, "too_close_to_tell": 6}}, "optB88-vdW against rev-vdW-DF2": {"on_each_member's_sign": {"agree": 6, "disagree": 0}, "on_each_pair's_order": {"agree": 11, "disagree": 0, "too_close_to_tell": 4}, "mean_difference": 0.0, "mean_absolute_difference_as_percent_of_the_mean_size": 0.0, "mean_absolute_difference_in_changes_between_members_as_percent_of_their_mean_size": 0.0}, "r²SCAN+rVV10 against rev-vdW-DF2": {"on_each_member's_sign": {"agree": 4, "disagree": 0}, "on_each_pair's_order": {"agree": 3, "disagree": 0, "too_close_to_tell": 3}, "mean_difference": -12.5, "mean_absolute_difference_as_percent_of_the_mean_size": 7.8, "mean_absolute_difference_in_changes_between_members_as_percent_of_their_mean_size": 85.7}}}, {"quantity": "the width of the film's window of self-limited growth up to 400 °C, in K (25 for each temperature in it)", "methods_and_checks": ["Our own mean-field simulations of thermal ALD on one face of the film, every 25 °C from 50 to 650 °C, with rate constants from plane-wave DFT: rev-vdW-DF2's structures and vibrations, and each functional's single points. Doses are 10 Pa of the precursor for 2 s and 100 Pa of each co-reactant for 10 s. optB88-vdW is close kin to rev-vdW-DF2, and RPBE has no dispersion, which can give a molecule a false barrier to landing. The model has only the film's own surface and buries free carbon only where a quantity says so, so it can miss the decomposition that ends a real window. It assumes that by-products never return, so that an uphill cycle can run, that a dose of Si or B limits itself, and that just one layer of a compound film can react in a cycle, and mixes freely. It also assumes that H and a co-reactant's own species don't crowd the precursor's, though in DFT's layers they do. Many windows rest on that, so a note gives rev-vdW-DF2's value with shared crowding where it differs. Each cycle has its own list of steps, whose choice can change a carbon-bearing precursor's growth hundreds of times, and decide whether there is any. A full layer can jam, since a step's products need their whole size in it, which can give a false lack of growth. Growth can be very sensitive to those sizes: making one residue 7% smaller cut one cycle's a hundredfold, and giving fragments that differ only in H their own sizes, in place of one, moved some onsets by over 200 K, in several functionals alike. Growth counts as the film's where it's near its composition, the precursor doesn't go on depositing with its residues, and no one foreign solid stays favoured, with over one atom a nm² of its foreign elements on the face, through all the doses (in unlimited growth, the precursor's) of the last cycle, or of most of the last ones where they swing. One usually is after some dose, so a real film may be impure. Growth doesn't count as self-limited where a longer dose of the precursor, or of a co-reactant with Al or Zn, was found to raise the deposit steeply, to several layers. All four functionals put every checked deposition from a halide, a carbonyl or RuO4 too far uphill, by about half of its enthalpy's mean size, so a lack of growth, or etching, may be false even where they agree. This model missed our pass mark against published processes (70% of each outcome right, and temperatures within 50 K, better than guessing their median and 75% in order). So did an earlier version, whose cases guided its changes. It ran at its own doses, on flat faces, and is fitted to no case, but wasn't built blind to any. Growth counted, self-limited or not, at any temperature that the paper tried, unless one foreign solid stayed favoured. The figures are rev-vdW-DF2's. Its new cases are too few for a pass. Of 6 processes that grew the metal, it grew it in 3, but all of those are just old cases with one more dose. In 6 that grew an oxide or a nitride, it grew no metal, but nothing else either. For 7 precursors, its temperatures of decomposition were a mean 219 K from the published ones (42% of the absolute temperature; +162 K with its sign), or 120 K (23%; +40 K) if their carbon can become graphite, against 85 K for guessing their median. Many of the published ones are only upper bounds, and one is disputed. On the old cases, which are no test of the changes, it grew the metal in 19 of the 24 that did (RPBE in 4, and rev-vdW-DF2 in 2 if every adsorbate crowds every other), and wrongly in 3 of the 11 that didn't. It was off by 78 K (16%; +58 K) in 18 lowest reported temperatures of growth, against 47 K for guessing, and by 267 K (50%; +255 K) in 8 of decomposition, or 126 K (24%; +37 K) with graphite, against 86 K. Temperatures outside 50 to 650 °C count as those ends, and without graphite 9 of the 15 precursors didn't decompose below 650 °C. Most of the processes that grew the metal burn the ligands of Ru, Rh or Ir, and none confirms the model's growth from a chloride, or of a silicide or an aluminide. The model also missed our pass mark on published processes for Co, Cu, Ni, Pt, W and four nitrides, with no silicide or aluminide among them. They were listed beforehand, but the model was then changed after runs on closely related cycles, and a few weren't calculated. In rev-vdW-DF2 it grew the metal in 13 of 15 that did (7 if every adsorbate crowds every other, and 4 in RPBE), though two of those were only a Cu precursor's own decomposition. The count stayed at 13 until more of nitrogen's steps were added, which made it 14, but that came after these results had been seen, so the gain is no test. It grew the metal in just 2 of 12 more that had been set aside as poorer tests. It grew a conducting nitride in 2 of 10 that did, and only from 450 °C. Of 28 that gave an oxide, another nitride or nothing, it wrongly grew the conductor in 11 (4 with that crowding), and nothing in 14. With O₂ or O₃ as the only co-reactant, all 12 processes of Co, Cu, Ni and W really gave oxides, but it gave the metal in 7. It was off by a mean 122 K (23% of the absolute temperature; +89 K with its sign) in 11 lowest reported temperatures of growth, most of all on the nitrides, against 79 K for guessing their median. In 11 temperatures of decomposition, many only bounds and none on Cu or Ni, it was off by 264 K (51%; +264 K), or 135 K (26%; +84 K) with graphite, against 66 K. Those figures count as 650 °C the 2 that didn't grow below that, and the 7 that didn't decompose (1 with graphite)."], "members": [{"member": "Mo((CH3)3CN)2(N(CH3)2)2", "note": "The precursor's carbon has no sink in the model's main runs, so any that stays shuts the face, and limits the growth by assumption. A lack of deposition by the precursor alone, or a window's upper end, is therefore no sign that it's stable. In the other limit, if its carbon can also become graphite with no barrier, which may be too easy, the precursor alone first goes on depositing at 550 °C in rev-vdW-DF2. Only bare C atoms and chains become graphite, so any other fragments can jam the face, and delay that by over 100 K. Near or below the simulated amounts of C*, DFT's layers rebuild the face or react, so their saturation is unsure, and a real face may go on reacting.", "rev-vdW-DF2": 0.0, "r²SCAN+rVV10": 0.0, "optB88-vdW": 0.0, "RPBE": 0.0}, {"member": "Mo((CH3)3CN)2Cl2", "note": "The precursor's carbon has no sink in the model's main runs, so any that stays shuts the face, and limits the growth by assumption. A lack of deposition by the precursor alone, or a window's upper end, is therefore no sign that it's stable. In the other limit, if its carbon can also become graphite with no barrier, which may be too easy, the precursor alone first goes on depositing at 625 °C in rev-vdW-DF2. Only bare C atoms and chains become graphite, so any other fragments can jam the face, and delay that by over 100 K.", "rev-vdW-DF2": 0.0, "r²SCAN+rVV10": 0.0, "optB88-vdW": 0.0, "RPBE": 0.0}, {"member": "Mo(N(CH3)2)4", "note": "The precursor's carbon has no sink in the model's main runs, so any that stays shuts the face, and limits the growth by assumption. A lack of deposition by the precursor alone, or a window's upper end, is therefore no sign that it's stable. In the other limit, if its carbon can also become graphite with no barrier, which may be too easy, the precursor alone first goes on depositing at 525 °C in rev-vdW-DF2. Only bare C atoms and chains become graphite, so any other fragments can jam the face, and delay that by over 100 K.", "rev-vdW-DF2": 0.0, "r²SCAN+rVV10": 0.0, "optB88-vdW": 0.0, "RPBE": 0.0}, {"member": "Mo(acac)3", "note": "As the precursor lands, a ligand already lets go of much of its hold on the metal, so its binding includes that, and its first barriers aren't those of the whole molecule. Whether a search finds such a form is partly chance, and can make similar precursors' binding differ by over 2 eV. The precursor's carbon has no sink in the model's main runs, so any that stays shuts the face, and limits the growth by assumption. A lack of deposition by the precursor alone, or a window's upper end, is therefore no sign that it's stable. In the other limit, if its carbon can also become graphite with no barrier, which may be too easy, the precursor alone first goes on depositing at 625 °C in rev-vdW-DF2. Only bare C atoms and chains become graphite, so any other fragments can jam the face, and delay that by over 100 K.", "rev-vdW-DF2": 0.0, "r²SCAN+rVV10": 0.0, "optB88-vdW": 0.0, "RPBE": 0.0}, {"member": "MoBr4", "note": "With shared crowding, 0 K. At 350 °C rev-vdW-DF2 favours solid MoSi2 after Si2H6, by 0.56 eV an atom. The model keeps such atoms on top, for another dose to remove, so a real film may be less pure, or that solid. MoBr3 leaves as fast as its vapour pressure in the model allows at 400 °C in r²SCAN+rVV10. That rate is an upper bound, and the pressure can be several powers of ten off, so any etching, onset or end of growth there is unsure.", "rev-vdW-DF2": 125.0, "optB88-vdW": 175.0, "RPBE": 350.0}, {"member": "MoCl4", "note": "With shared crowding, 0 K. At 400 °C rev-vdW-DF2 favours solid MoSi2 after Si2H6, by 0.58 eV an atom. The model keeps such atoms on top, for another dose to remove, so a real film may be less pure, or that solid. MoCl3 leaves as fast as its vapour pressure in the model allows at 350 °C in rev-vdW-DF2; 350 to 400 °C in r²SCAN+rVV10; 375 to 400 °C in optB88-vdW. That rate is an upper bound, and the pressure can be several powers of ten off, so any etching, onset or end of growth there is unsure.", "rev-vdW-DF2": 25.0, "r²SCAN+rVV10": 0.0, "RPBE": 100.0}, {"member": "MoCl5", "note": "With shared crowding, 0 K. At 400 °C rev-vdW-DF2 favours solid MoCl2 after MoCl5, by 0.37 eV an atom; and MoSi2 after Si2H6, by 0.58 eV an atom. The model keeps such atoms on top, for another dose to remove, so a real film may be less pure, or that solid. MoCl4 leaves as fast as its vapour pressure in the model allows at 50 to 75 °C in optB88-vdW. That rate is an upper bound, and the pressure can be several powers of ten off, so any etching, onset or end of growth there is unsure. ", "rev-vdW-DF2": 50.0, "r²SCAN+rVV10": 0.0, "optB88-vdW": 100.0, "RPBE": 25.0}, {"member": "MoCp2Cl2", "note": "As the precursor lands, a ligand already lets go of much of its hold on the metal, so its binding includes that, and its first barriers aren't those of the whole molecule. Whether a search finds such a form is partly chance, and can make similar precursors' binding differ by over 2 eV. The precursor's carbon has no sink in the model's main runs, so any that stays shuts the face, and limits the growth by assumption. A lack of deposition by the precursor alone, or a window's upper end, is therefore no sign that it's stable. In the other limit, if its carbon can also become graphite with no barrier, which may be too easy, the precursor alone first goes on depositing at 400 °C in rev-vdW-DF2. Only bare C atoms and chains become graphite, so any other fragments can jam the face, and delay that by over 100 K.", "rev-vdW-DF2": 0.0, "r²SCAN+rVV10": 0.0, "optB88-vdW": 0.0, "RPBE": 0.0}, {"member": "MoF5", "note": "With shared crowding, 150 K. At 250 °C rev-vdW-DF2 favours solid MoSi2 after Si2H6, by 0.51 eV an atom. The model keeps such atoms on top, for another dose to remove, so a real film may be less pure, or that solid. MoF4 leaves as fast as its vapour pressure in the model allows at 100 to 150 °C in rev-vdW-DF2; 175 to 250 °C in r²SCAN+rVV10; 150 to 200 °C in optB88-vdW. That rate is an upper bound, and the pressure can be several powers of ten off, so any etching, onset or end of growth there is unsure.", "rev-vdW-DF2": 350.0, "r²SCAN+rVV10": 325.0, "optB88-vdW": 350.0, "RPBE": 275.0}, {"member": "MoF6", "note": "With shared crowding, 0 K. At 250 °C rev-vdW-DF2 favours solid MoSi2 after Si2H6, by 0.51 eV an atom. The model keeps such atoms on top, for another dose to remove, so a real film may be less pure, or that solid. MoF5 leaves as fast as its vapour pressure in the model allows at 50 to 75 °C in r²SCAN+rVV10. That rate is an upper bound, and the pressure can be several powers of ten off, so any etching, onset or end of growth there is unsure. ", "rev-vdW-DF2": 350.0, "r²SCAN+rVV10": 300.0, "optB88-vdW": 375.0, "RPBE": 375.0}, {"member": "MoI4", "note": "MoI3 leaves as fast as its vapour pressure in the model allows at 400 to 425 °C in rev-vdW-DF2; 425 to 525 °C in r²SCAN+rVV10; 425 to 450 °C in optB88-vdW. That rate is an upper bound, and the pressure can be several powers of ten off, so any etching, onset or end of growth there is unsure. In rev-vdW-DF2 MoI4's dose is over 10,000 times its vapour pressure at 50 to 75 °C, so it would probably just condense there. The model doesn't let it, so any growth there may be false.", "rev-vdW-DF2": 0.0, "r²SCAN+rVV10": 0.0}, {"member": "MoO2(acac)2", "note": "The precursor's carbon has no sink in the model's main runs, so any that stays shuts the face, and limits the growth by assumption. A lack of deposition by the precursor alone, or a window's upper end, is therefore no sign that it's stable. In the other limit, if its carbon can also become graphite with no barrier, which may be too easy, the precursor alone first goes on depositing at 625 °C in rev-vdW-DF2. Only bare C atoms and chains become graphite, so any other fragments can jam the face, and delay that by over 100 K.", "rev-vdW-DF2": 0.0, "r²SCAN+rVV10": 0.0, "optB88-vdW": 0.0, "RPBE": 0.0}, {"member": "MoO2Br2", "note": "SiO leaves as fast as its vapour pressure in the model allows at 550 to 650 °C in rev-vdW-DF2; 550 to 650 °C in optB88-vdW; 425 to 550 °C in RPBE. That rate is an upper bound, and the pressure can be several powers of ten off, so any etching, onset or end of growth there is unsure. Near or below the simulated amounts of O*, DFT's layers rebuild the face or react, so their saturation is unsure, and a real face may go on reacting.", "rev-vdW-DF2": 0.0, "r²SCAN+rVV10": 0.0, "optB88-vdW": 0.0, "RPBE": 0.0}, {"member": "MoO2Cl2", "note": "SiO leaves as fast as its vapour pressure in the model allows at 550 to 650 °C in rev-vdW-DF2; 550 to 650 °C in optB88-vdW; 425 to 550 °C in RPBE. That rate is an upper bound, and the pressure can be several powers of ten off, so any etching, onset or end of growth there is unsure. Near or below the simulated amounts of O*, DFT's layers rebuild the face or react, so their saturation is unsure, and a real face may go on reacting.", "rev-vdW-DF2": 0.0, "r²SCAN+rVV10": 0.0, "optB88-vdW": 0.0, "RPBE": 0.0}, {"member": "MoO2F2", "note": "MoO2F or SiO leaves as fast as its vapour pressure in the model allows at 475 to 650 °C in rev-vdW-DF2; 525 to 625 °C in r²SCAN+rVV10; 500 to 650 °C in optB88-vdW; 425 to 525 °C in RPBE. That rate is an upper bound, and the pressure can be several powers of ten off, so any etching, onset or end of growth there is unsure. Near or below the simulated amounts of O*, DFT's layers rebuild the face or react, so their saturation is unsure, and a real face may go on reacting.", "rev-vdW-DF2": 0.0, "r²SCAN+rVV10": 0.0, "optB88-vdW": 0.0, "RPBE": 0.0}, {"member": "MoO2I2", "note": "SiO leaves as fast as its vapour pressure in the model allows at 550 to 650 °C in rev-vdW-DF2; 550 to 650 °C in optB88-vdW; 425 to 550 °C in RPBE. That rate is an upper bound, and the pressure can be several powers of ten off, so any etching, onset or end of growth there is unsure. In rev-vdW-DF2 MoO2I2's dose is over 10,000 times its vapour pressure at 50 to 75 °C, so it would probably just condense there. The model doesn't let it, so any growth there may be false. Near or below the simulated amounts of O*, DFT's layers rebuild the face or react, so their saturation is unsure, and a real face may go on reacting.", "rev-vdW-DF2": 0.0, "r²SCAN+rVV10": 0.0, "optB88-vdW": 0.0, "RPBE": 0.0}, {"member": "MoOCl3", "note": "With shared crowding, 125 K. MoCl3 or MoCl4 or MoOCl2 or SiO leaves as fast as its vapour pressure in the model allows at 300 and 550 to 650 °C in rev-vdW-DF2; 50 to 150, 350 to 375 and 550 to 650 °C in optB88-vdW; 425 to 475 °C in RPBE. That rate is an upper bound, and the pressure can be several powers of ten off, so any etching, onset or end of growth there is unsure.", "rev-vdW-DF2": 0.0, "r²SCAN+rVV10": 0.0, "optB88-vdW": 0.0, "RPBE": 0.0}, {"member": "MoOCl4", "note": "MoOCl3 or SiO leaves as fast as its vapour pressure in the model allows at 550 to 650 °C in rev-vdW-DF2; 50 and 550 to 650 °C in optB88-vdW; 425 to 525 °C in RPBE. That rate is an upper bound, and the pressure can be several powers of ten off, so any etching, onset or end of growth there is unsure. Near or below the simulated amounts of O*, DFT's layers rebuild the face or react, so their saturation is unsure, and a real face may go on reacting.", "rev-vdW-DF2": 0.0, "r²SCAN+rVV10": 0.0, "optB88-vdW": 0.0, "RPBE": 0.0}, {"member": "MoOF4", "note": "With shared crowding, 50 K. At 250 °C rev-vdW-DF2 favours solid MoO2 after MoOF4, by 0.12 eV an atom; and MoSi2 after Si2H6, by 0.52 eV an atom. The model keeps such atoms on top, for another dose to remove, so a real film may be less pure, or that solid. MoF5 or MoOF3 or SiO leaves as fast as its vapour pressure in the model allows at 100 and 550 to 650 °C in rev-vdW-DF2; 50, 150 and 550 to 650 °C in optB88-vdW; 425 to 475 °C in RPBE. That rate is an upper bound, and the pressure can be several powers of ten off, so any etching, onset or end of growth there is unsure.", "rev-vdW-DF2": 350.0, "r²SCAN+rVV10": 325.0, "optB88-vdW": 350.0, "RPBE": 325.0}]}]}